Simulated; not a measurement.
{"formula": "La2AlSi", "space_group": "Pmc2_1", "property": "magnetic ground state among collinear orders", "method": {"name": "r²SCAN", "program": "dft", "known_error": "On metals with no moment on V to Ni or in an f shell in our tests, it told rightly whether a magnet has a net moment or is an antiferromagnet in 4 of 7, gave moments to 7 of 18 that have no magnetic order, and made weak magnets' moments several times too large. Its competing phases and elements may have used any of our builds. Put on one zero, their energies agreed within 0.13 meV per atom in nine of ten, but about one magnetic run in fifty ended in another state."}, "notes": ["The moments are spins alone, and a site's is that within a sphere whose radius is about 0.4 of its atom's shortest bond.", "A label such as La1 counts that element's sites, in the structure's order.", "r²SCAN can give a metal moments that are too large, or that the real one lacks, and can choose the wrong order."], "caution": "Some of these results are doubtful; see the notes after them.", "values": {"magnetic_order": "antiferromagnetic", "kind_of_order_is_decided_in_this_method": false, "net_moment_μB_per_formula_unit": 0.0, "site_moments_μB": {"La1": [0.06, -0.06], "La2": [0.16, -0.16]}, "list_of_orders": [{"order": "the ground state's order (spins opposed in all of the La2–La2 pairs at 6.16 Å)", "energy_meV_per_magnetic_atom": -0.1}, {"order": "parallel spins", "energy_meV_per_magnetic_atom": 0}, {"order": "spins opposed in 1/3 of the La1–La1 pairs at 6.20 Å", "energy_meV_per_magnetic_atom": 9.3}]}, "structure": {"cell": {"a": 4.171, "b": 6.2, "c": 8.589}, "sites": [["La", "2a", 0, 0.1306, 0], ["La", "2b", 0.5, 0.3556, 0.3572], ["Al", "2a", 0, 0.3645, 0.6502], ["Si", "2b", 0.5, 0.1358, 0.7125]], "relaxed_in": "r²SCAN", "starting_structure": "a guess, made by putting other elements into another crystal's structure, and relaxing or resizing it with learned potentials"}, "ground_state": {"method": "r²SCAN", "program": "dft", "energy_above_hull_meV_per_atom": 6}, "notes_on_the_results": {"notes": ["By their coarse meshes of k-points, the list's energies can be several meV off.", "The crystal lies 6 meV per atom above another structure of this formula, one built by analogy with a form of Pr₂AlSi, in space group Amm2.", "The magnetic order is undecided, since the lowest states are too close to rank with confidence. One of them has a net moment of 1.0 μB per formula unit, and the values are for another. Spins are parallel out to 4.65 Å, and opposed in all of the La2–La2 pairs at 6.16 Å and in all at 6.20 Å. The spins form (010) layers 1.8 to 4.4 Å apart, two up and two down.", "This is the lowest state found from 21 collinear starts. The list's distances and energies, per magnetic atom, are from rougher runs with fewer k-points, on the structure relaxed from parallel spins. With the full k-points, and relaxed only where that promised a gain, this state lies 3.7 meV per magnetic atom below parallel spins. Relaxing this order promised next to no gain, so its structure is the one to which the parallel start relaxed. The list leaves out the state without moments, which lies at +70. The atoms that count as magnetic here are half of the La."]}}